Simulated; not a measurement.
{"formula": "Sr9As4S15", "space_group": "R3m", "property": "dielectric response", "method": {"name": "r²SCAN perturbation theory for the field, and r²SCAN+rVV10 finite displacements for the vibrations, at 0 K", "program": "dft", "known_error": "In our tests against measurements, in r²SCAN, electronic permittivities of main-group and closed-shell compounds were typically 4% too high (65 crystals), and static ones under 20 were 4% off (85, mostly measured at room temperature)."}, "notes": ["The indices and the reflectance, at normal incidence, hold well below the gap and above the vibrations, and the polarisability is by Clausius and Mossotti's relation. A single permittivity is a mean over directions, and the single index and the reflectance follow from the mean electronic permittivity. The principal indices are listed lowest first, and the birefringence is their spread.", "Tensors have x along a and y in the plane of a and b, and a Born tensor is that of the atom at its site's listed position, with a row for each direction of the field. An element's sites are numbered in the structure's order.", "The listed frequencies are harmonic, at Γ and transverse, with each degenerate set given once. Stability away from Γ wasn't calculated.", "The static permittivity is for a cell that keeps its shape, so it leaves out any part from a piezoelectric strain.", "The remaining notes are on the crystal's structure and ground state.", "The gap in r²SCAN+rVV10 is typically 20 to 30% too narrow, by our tests."], "values": {"static_permittivity": 10.1, "electronic_permittivity": 5.09, "ionic_permittivity": 5.05, "refractive_index": 2.26, "principal_refractive_indices": [2.238, 2.265, 2.265], "birefringence": 0.027, "reflectance_below_the_gap": 0.149, "electronic_polarisability_Å3_per_formula_unit": 98.9, "static_permittivity_tensor": [[10.2, 0, 0], [0, 10.2, 0], [0, 0, 9.95]], "electronic_permittivity_tensor": [[5.13, 0, 0], [0, 5.13, 0], [0, 0, 5.01]], "born_charges_e": [{"site": "Sr1", "mean": 2.5, "tensor": [[2.59, -0.1, 0.25], [-0.1, 2.47, -0.15], [0.2, -0.12, 2.45]]}, {"site": "Sr2", "mean": 2.43, "tensor": [[2.55, -0.22, -0.21], [0.15, 2.17, 0.17], [-0.03, -0.09, 2.57]]}, {"site": "As1", "mean": 1.65, "tensor": [[2.2, 0, 0], [0, 2.2, 0], [0, 0, 0.56]]}, {"site": "As2", "mean": 2.04, "tensor": [[2.29, -0.04, 0.15], [-0.04, 2.25, -0.08], [0.46, -0.26, 1.57]]}, {"site": "S1", "mean": -2.51, "tensor": [[-2.31, -0.18, -0.01], [-0.18, -2.52, 0.01], [-0.04, 0.02, -2.7]]}, {"site": "S2", "mean": -1.93, "tensor": [[-2.05, 0.27, -0.48], [0.27, -1.73, 0.28], [-0.31, 0.18, -1.99]]}, {"site": "S3", "mean": -1.81, "tensor": [[-2.15, 0.36, 0.42], [0.36, -1.74, -0.24], [0.06, -0.04, -1.54]]}, {"site": "S4", "mean": -1.85, "tensor": [[-2.27, 0.48, -0.34], [0.37, -1.73, 0], [-0.1, -0.01, -1.55]]}], "infrared_active_frequencies_cm-1": [67, 72, 79, 84, 87, 90, 91, 94, 97, 102, 104, 106, 112, 119, 123, 133, 141, 143, 151, 154, 173, 176, 179, 193, 194, 202, 205, 209, 214, 225, 233, 235, 242, 249, 263, 264, 309, 316, 323, 338, 353, 363, 369], "permittivity_that_each_adds": [0.01, 0.0, 0.02, 0.08, 0.05, 0.07, 0.24, 0.14, 0.11, 0.09, 0.05, 0.12, 0.12, 0.13, 0.07, 0.0, 0.16, 0.0, 0.01, 0.27, 0.22, 0.57, 0.03, 0.06, 0.0, 0.97, 0.21, 0.2, 0.06, 0.19, 0.12, 0.0, 0.0, 0.0, 0.03, 0.1, 0.18, 0.05, 0.13, 0.16, 0.03, 0.0, 0.01], "other_optical_frequencies_cm-1": [47, 74, 96, 104, 112, 132, 187, 193, 219, 242, 339], "highest_polar_longitudinal_frequency_cm-1": 372}, "structure": {"cell": {"a": 18.093, "c": 7.6}, "sites": [["Sr", "9b", 0.0844, 0.9156, 0], ["Sr", "18c", 0.1065, 0.4221, 0.1534], ["As", "3a", 0, 0, 0.5822], ["As", "9b", 0.1923, 0.8077, 0.7145], ["S", "9b", 0.146, 0.854, 0.3019], ["S", "9b", 0.2522, 0.7478, 0.891], ["S", "9b", 0.2694, 0.7306, 0.3888], ["S", "18c", 0.0264, 0.4197, 0.5011]], "relaxed_in": "r²SCAN+rVV10", "starting_structure": "a guess, made by putting other elements into another crystal's structure, and relaxing or resizing it with learned potentials"}, "ground_state": {"method": "r²SCAN+rVV10", "program": "dft", "energy_above_hull_meV_per_atom": 0, "magnetic_order": "none"}, "notes_on_the_results": {"notes": ["Of the 5.05 that the ions add to the mean permittivity, 0.97 comes from the vibration at 202 cm⁻¹ (kinetic energy 82% S and 15% Sr) and 0.57 from that at 176 cm⁻¹ (87% S and 10% Sr). The lowest vibration that adds 0.1 or more is at 91 cm⁻¹ (45% As, 29% S and 26% Sr), and adds 0.24. The polar vibrations' mean frequency, weighted by what each adds and taken over inverse squares, is 149 cm⁻¹.", "The lowest optical vibration's kinetic energy is 39% As, 31% S and 29% Sr, and the highest one's 77% S and 23% As."]}, "run_times": {"this_property": ["r²SCAN+rVV10 finite-difference Γ-point phonons with their ground state (28 atoms, 28 k-points): 10 min on 16 vCPUs (Intel Xeon).", "r²SCAN DFPT permittivity and Born charges with their ground state (28 atoms, 28 k-points, further k-points of its own for the field's response): 52 s on 16 vCPUs (Intel Xeon).", "Together these used 2.9 vCPU-hours."]}}